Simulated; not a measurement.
{"reaction": "MoH2Cp2 + HI → MoH2CpI + CpH", "what": "Protolysis in the gas: the I of HI takes the place of Cp on Mo, and that leaves with its H.", "abbreviations": {"CpH": "cyclopentadiene, C5H6", "Cp": "cyclopentadienyl, C5H5"}, "about": "One reaction of two uncharged molecules in the gas. The first is a precursor for atomic layer or chemical vapour deposition, a fragment of one or the product of its earlier exchanges, and the other a co-reactant, etchant, by-product or radical that it may meet. Such reactions run where doses overlap, and are only analogues of those on a surface. The reaction was listed by rule, so the same pair may react faster in another way, and its molecules may never have been made. Each is taken as a monomer, though some, such as BH3 and many of Al's, dimerise. Formulas show which atoms are joined, and no multiple bonds.", "method": {"program": "PySCF 2.15.1, in Gaussian basis sets with density fitting. Elements beyond Kr have scalar-relativistic core potentials, and lighter ones no relativity.", "search": "The learned potential OrbMol-v2 searched each molecule's shapes, conformers and spins. It sought the path from random guesses with the bonds half made, and by drawing the free molecules together, and followed each saddle down on both sides. Isomers of one complex are taken to interconvert freely.", "structures": "The lowest few forms of each molecule and the lowest path's saddles were relaxed in ωB97X-D3(BJ), in def2-TZVP with def2-SVP on C and H. So were that path's intermediates, and the reactants' complex and the deepest one where the potential binds them by over 34 kJ/mol, in one whole spin. That functional also gave the harmonic vibrations (by finite differences), the dipoles, the Mayer bond orders and the Hirshfeld charges, whose free atoms are spherical, spin-restricted Hartree–Fock ones.", "energies": "Single points on those structures in def2-TZVPD, with no counterpoise correction. ωB97M-V is the main method, and each molecule has the spin that is lowest in it. Open shells are unrestricted, and so is a singlet saddle, pair's complex or molecule with a partly filled d shell, where ωB97X-D3(BJ) finds that lower. Those states were tested for stability only in that functional, from which the others start. The d⁰ molecules of Cr, Ru and Os were tested too, unless a doubt says otherwise, but are taken as open shells only where all four functionals prefer that by 8 kJ/mol or more, since exact exchange favours it. Other singlet molecules are restricted and untested. r²SCAN has no exact exchange, and usually puts barriers too low. Spin–orbit coupling is left out, but for the levels of free O, OH and halogen atoms, which are from separate first-order PBE0 runs in our DFT code.", "thermal_terms": "Ideal gases at 1 bar, of rigid rotors with unscaled harmonic vibrations, each in one conformer. The entropy of modes under about 100 cm⁻¹ is damped by Grimme's formula. All the methods share these terms.", "rates": "Transition-state theory from the free reactants over each saddle, with Eckart's tunnelling. That is in series with their meeting, as hard spheres 5 Å across, and with the products' parting, by detailed balance with such a meeting (or for a single product, with its falling apart at kT/h). They're forward rates, in the limit of high pressure, with any complex in a steady state. An error of 10 kJ/mol changes one eightfold at 300 °C. The shared entropies' error can be tenfold too, and isn't in the spread."}, "known_errors": ["Against measurements on small molecules, ωB97M-V missed three of our five marks. Its reaction enthalpies are off by 7 kJ/mol on average (8%) in 27 cases with no transition metal, which passed, and by 20 (24%) in 14 with one, which missed. Its 16 rates of abstraction are off threefold on average, which passed. Its 12 other rates are off twentyfold, and their changes between like cases by 106%, which missed. The worst are its only two of transition metals: Ti(NMe2)4 with NH3 is ten million times too slow, for no known reason, and Fe(CO)4 with H2, which changes spin, 20,000 times too fast. Its 20 activation energies are off by 7 kJ/mol (42%), which missed. In that order CCSD(T), which lacks that Ti case, is off by 6%, 16%, elevenfold, eightfold and 21%. Four more cases have no calculated rate. Nearly all the rates are of silanes and germanes, and none is of Mo, W, Ru, Rh or Ir, nor of an exchange between centres, a silylation, an addition to an oxo or a transfer of O.", "In 47 random cases with a rate, most of them small, a separate search from other random starts gave one over ten times higher in 1 (2%), by 300,000 times, and over ten times lower in 2.", "DFT refines only the potential's lowest saddle for a stage, unless that fails. "], "molecules": {"MoH2Cp2": {"spin": "singlet", "reacting_bonds": ["Mo–C 2.22 Å, order 0.54; summed over that group's 5 donor atoms, 2.41"], "charges_e": ["Mo +0.35"], "dipole_D": 1.38, "symmetry_number": 2}, "HI": {"spin": "singlet", "reacting_bonds": ["H–I 1.61 Å, order 0.99"], "dipole_D": 0.51, "symmetry_number": 1}, "MoH2CpI": {"spin": "singlet", "other_spins_over_it_kJ_mol": {"triplet": {"ωB97M-V": 25.6, "PW6B95-D3(BJ)": 37.9, "PBE0-D3(BJ)": 28.8, "r²SCAN-D4": 27.9}}, "reacting_bonds": ["Mo–I 2.57 Å, order 1.07"], "charges_e": ["Mo +0.35"], "dipole_D": 3.6, "symmetry_number": 1}, "CpH": {"spin": "singlet", "reacting_bonds": ["H–C 1.11 Å, order 0.92"], "dipole_D": 0.49, "symmetry_number": 2}}, "reaction_enthalpy_at_298_K_kJ_mol": {"ωB97M-V": 134.4, "PW6B95-D3(BJ)": 132.9, "PBE0-D3(BJ)": 129.6, "r²SCAN-D4": 122.1, "range": "12.3 kJ/mol, 9% of their mean size", "signs": "agree"}, "of_which_zero_point_kJ_mol": 5.6, "reaction_entropy_at_298_K_J_mol_K": 56.2, "ωB97M-V_reaction_free_energy_at_1_bar_kJ_mol": {"100 °C": 113.6, "200 °C": 108.4, "300 °C": 103.4, "400 °C": 98.6}, "paths": [{"whole_spin": "singlet", "tries": 224, "path": "The lowest found. A lower one may exist.", "stages": [{"saddle_between": "the reactants' complex and the products' complex, by descents on the potential, whose saddle is like this one", "imaginary_mode_cm-1": "323i", "enthalpy_over_the_free_reactants_at_298_K_kJ_mol": {"ωB97M-V": 94.8, "PW6B95-D3(BJ)": 82.4, "PBE0-D3(BJ)": 72.6, "r²SCAN-D4": 68.4, "range": "26.4 kJ/mol, 33% of their mean size", "signs": "agree"}, "of_which_zero_point_kJ_mol": 15.0, "entropy_at_298_K_J_mol_K": -140.7, "parting": ["Mo–C 2.19 Å, order 0.71; summed over that group's 5 donor atoms, 2.51", "H–I 2.54 Å, order 0.14"], "forming": ["Mo–I 3.75 Å, order 0.24", "H–C 1.14 Å, order 0.81"], "other_bonds_between_the_two": ["Mo–H 2.33 Å, order 0.13"], "charge_on_the_first_reactants_atoms_e": 0.57, "structure_Å": "Mo 0.00 0.00 0.00; C -0.92 -1.90 0.98; H -1.76 -1.89 1.67; C 0.45 -1.77 1.35; H 0.82 -1.67 2.37; C 1.23 -1.80 0.16; H 2.32 -1.79 0.13; C 0.37 -2.14 -1.03; H 0.56 -3.07 -1.58; C -1.00 -1.97 -0.42; H -1.93 -2.05 -0.99; C 0.06 2.26 -0.40; H -0.57 2.72 -1.16; C 1.37 1.77 -0.63; H 1.86 1.73 -1.60; C 1.85 1.21 0.59; H 2.83 0.75 0.73; C 0.84 1.37 1.59; H 0.91 1.09 2.64; C -0.26 2.03 0.97; H -1.17 2.35 1.48; H -1.26 0.36 -1.03; H -1.43 0.23 0.78; I 0.47 0.38 -3.70; H 0.50 -1.34 -1.84"}], "lowest_complexes_found": [{"what": "the reactants' complex", "enthalpy_over_the_free_reactants_at_298_K_kJ_mol": {"ωB97M-V": -27.7, "PW6B95-D3(BJ)": -31.6, "PBE0-D3(BJ)": -38.4, "r²SCAN-D4": -36.3, "range": "10.7 kJ/mol, 32% of their mean size", "signs": "agree"}, "entropy_at_298_K_J_mol_K": -132.0, "parting": ["Mo–C 2.23 Å, order 0.54; summed over that group's 5 donor atoms, 2.45", "H–I 1.66 Å, order 0.85"], "forming": ["Mo–I 4.22 Å, order 0.05", "H–C 2.74 Å, order 0.00"], "charge_on_the_first_reactants_atoms_e": 0.09}]}], "rates": {"°C": [100, 200, 300, 400], "log10_rate_constant_cm3_per_molecule_and_s": {"ωB97M-V": [-27.1, -24.2, -22.3, -21.0], "PW6B95-D3(BJ)": [-25.6, -22.8, -21.2, -20.0], "PBE0-D3(BJ)": [-24.8, -21.8, -20.3, -19.2], "r²SCAN-D4": [-23.9, -21.3, -19.9, -18.9], "range": [3.2, 2.9, 2.4, 2.1]}, "ωB97M-V_log10_chance_per_collision": [-17.5, -14.6, -12.8, -11.5], "ωB97M-V_limited_at_300_°C_by": "a saddle", "ωB97M-V_tunnelling_factor_at_the_highest_saddle": [1.0, 1.0, 1.0, 1.0]}, "run_times": ["search over shapes, conformers and spins, with the learned potential OrbMol-v2, 4 runs (2 to 23 atoms): 7 to 127 s each on 4 vCPUs (AMD EPYC, Intel Xeon).", "ωB97X-D3(BJ) relaxations and vibrations, and single points in four functionals, in PySCF, 2 runs (14 to 23 atoms): 2,083 to 2,501 s each on 8 vCPUs (AMD EPYC).", "ωB97X-D3(BJ) relaxations and vibrations, and single points in four functionals, in PySCF, 2 runs (2 to 11 atoms): 11 to 154 s each on 4 vCPUs (AMD EPYC).", "search for a reaction's path, with the learned potential OrbMol-v2, 2 runs (25 atoms): 1,423 to 1,591 s each on 16 vCPUs (AMD EPYC).", "ωB97X-D3(BJ) saddle search and vibrations, and single points in four functionals, in PySCF (25 atoms): 2,377 s on 16 vCPUs (AMD EPYC).", "ωB97X-D3(BJ) relaxation of a complex, its vibrations, and single points in four functionals, in PySCF (25 atoms): 1,958 s on 16 vCPUs (AMD EPYC)."]}